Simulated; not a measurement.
{"subject": "Segregation of W to the Σ3 (112)[1-10] symmetric tilt boundary of Cu (fcc)", "series": ["Guests at the Σ3 (112)[1-10] symmetric tilt boundary of Cu (fcc), in which the guest changes", "W at the grain boundaries of Cu (fcc), in which the boundary changes", "W at the Σ3 (112)[1-10] symmetric tilt boundary of fcc metals, in which the host changes"], "method": "Plane-wave PAW r²SCAN, at a cutoff of 450 eV, with no spin–orbit coupling, zero-point energy or entropy. The periodic cell has 232 sites and one guest for every 0.63 nm² of the boundary, 8.0 Å from its images. Its size is fixed, and its second boundary, whose atoms are held, is 21.3 Å away. The learned potential PET-MAD proposed forms at the boundary from 25 starts. r²SCAN relaxed 7 of those forms, mostly the likeliest to be lowest. The perfect crystal, in a cell of 108 sites, was searched likewise. The starts had the guest both on sites and in holes, and an atom that it replaces goes to the perfect crystal. A guest beside a vacancy wasn't tried, and a large one may lie lower there. Relaxations ran to 0.015 eV/Å, looser than the program's default, on 6 k-points with a Gaussian smearing of 0.25 eV. Each energy is a single point on 21 k-points, at a smearing of 0.15 eV, with a search for lower electronic states, extrapolated to no smearing. In those the program solves a few k-points and interpolates to the rest, which isn't its default, and the search's trials take a coarser mesh. The other cells' meshes are about as dense. The other methods are such single points on r²SCAN's lowest structures, scaled to their own volume of Cu: PBEsol (360 eV, lengths × 0.9964) and RPBE (360 eV, lengths × 1.0269). Neighbours are an element's atoms up to 1.25 times as far as its nearest. A segregation energy is a form's energy less that of the guest's lowest form in the perfect crystal, so a negative one means that the boundary binds it. Whether the guest would dissolve or precipitate isn't tested.", "known_errors": "In our tests on 14 cases in metals, twice the area moved the lowest segregation energy by 0.04 eV on average (6% of the mean size, and at most 0.20 eV), and the change in the work of separation by 0.05 eV on average (5% of the mean size, and at most 0.39 eV). Harder searches on other potentials found a form over 0.05 eV lower, in the bulk or at the boundary, in none of 40 random cases, and on the faces in 1 of 40.", "lab_check": "This sort missed its lab check, of segregation energies in metals. Differences between guests' enthalpies in one metal were off by 0.43 eV, or 139% of their measured size. The median of three of our higher-energy boundaries stood for a polycrystal. Ours is the lowest site's energy at 0 K, while a measurement is made hot, and averages over many sites.", "clean_boundary": {"method": "r²SCAN", "crystal": "fcc", "sigma": 3, "disorientation_deg": 60.0, "energy_J_m2": 0.657, "excess_volume_A": 0.1, "work_of_separation_J_m2": 2.94, "roomiest_hole_radius_A": 1.91, "roomiest_hole_radius_in_the_bulk_A": 1.79, "repeat_in_coincidence_cells": 1, "found_by": "A search of 1,000 trials on interatomic potentials, ranked by the learned PET-MAD, varied the grains' slide, the boundary's number of atoms and its repeat, at the crystal's composition. r²SCAN relaxed the lowest candidates, and this is the lowest of those that ended soundly, or the simplest that ties with it."}, "in_the_perfect_crystal": [{"form": "in place of Cu", "r²SCAN": {"site_without_the_guest": {"neighbours": "12 Cu at a mean 2.53 Å", "Voronoi_volume_A3": 11.4}, "guest_to_neighbours_A": {"Cu": [2.57, 2.57, 2.57, 2.57, 2.57, 2.57, 2.57, 2.57, 2.57, 2.57, 2.57, 2.57]}, "guest_Voronoi_volume_A3": 12.0, "largest_move_of_the_host_A": 0.04, "guest_Bader_charge_e": 0.57, "guest_Hirshfeld_moment_muB": 0.0}, "PBEsol": {"guest_Hirshfeld_moment_muB": 0.0}, "RPBE": {"guest_Hirshfeld_moment_muB": 0.0}}], "at_the_boundary": [{"form": "in place of Cu, 1.6 Å from the plane (the roomiest site)", "such_places_per_nm2": 6.39, "r²SCAN": {"site_without_the_guest": {"neighbours": "13 Cu at a mean 2.60 Å", "Voronoi_volume_A3": 12.1}, "guest_to_neighbours_A": {"Cu": [2.55, 2.55, 2.56, 2.56, 2.62, 2.62, 2.63, 2.63, 2.66, 2.66, 2.67, 2.74, 2.74]}, "guest_Voronoi_volume_A3": 12.5, "largest_move_of_the_host_A": 0.16, "guest_Bader_charge_e": 0.58, "guest_Hirshfeld_moment_muB": 0.0, "segregation_energy_eV": -0.21}, "PBEsol": {"guest_Hirshfeld_moment_muB": 0.0}, "RPBE": {"guest_Hirshfeld_moment_muB": 0.0}}, {"form": "in place of Cu, 3.2 Å from the plane", "such_places_per_nm2": 6.39, "r²SCAN": {"site_without_the_guest": {"neighbours": "13 Cu at a mean 2.61 Å", "Voronoi_volume_A3": 12.0}, "guest_to_neighbours_A": {"Cu": [2.52, 2.52, 2.54, 2.56, 2.56, 2.59, 2.59, 2.69, 2.69, 2.73, 2.73, 2.79, 2.86]}, "guest_Voronoi_volume_A3": 12.6, "largest_move_of_the_host_A": 0.1, "guest_Bader_charge_e": 0.6, "guest_Hirshfeld_moment_muB": 0.0, "segregation_energy_eV": -0.15}}, {"form": "in place of Cu, 0.9 Å from the plane", "such_places_per_nm2": 6.39, "r²SCAN": {"site_without_the_guest": {"neighbours": "12 Cu at a mean 2.58 Å", "Voronoi_volume_A3": 12.0}, "guest_to_neighbours_A": {"Cu": [2.52, 2.53, 2.53, 2.56, 2.56, 2.59, 2.59, 2.65, 2.75, 2.75, 2.84, 2.84, 2.96]}, "guest_Voronoi_volume_A3": 12.9, "largest_move_of_the_host_A": 0.24, "guest_Bader_charge_e": 0.61, "guest_Hirshfeld_moment_muB": 0.0, "segregation_energy_eV": -0.12}}, {"form": "in place of Cu, 3.2 Å from the plane", "such_places_per_nm2": 6.39, "r²SCAN": {"site_without_the_guest": {"neighbours": "12 Cu at a mean 2.52 Å", "Voronoi_volume_A3": 11.3}, "guest_to_neighbours_A": {"Cu": [2.53, 2.53, 2.55, 2.55, 2.56, 2.56, 2.56, 2.56, 2.57, 2.58, 2.58, 2.67]}, "guest_Voronoi_volume_A3": 11.9, "largest_move_of_the_host_A": 0.18, "guest_Bader_charge_e": 0.57, "guest_Hirshfeld_moment_muB": 0.0, "segregation_energy_eV": 0.0}}, {"form": "in place of Cu, 2.0 Å from the plane", "such_places_per_nm2": 6.39, "r²SCAN": {"site_without_the_guest": {"neighbours": "12 Cu at a mean 2.52 Å", "Voronoi_volume_A3": 11.3}, "guest_to_neighbours_A": {"Cu": [2.55, 2.55, 2.55, 2.55, 2.56, 2.56, 2.56, 2.56, 2.58, 2.58, 2.59, 2.59]}, "guest_Voronoi_volume_A3": 11.9, "largest_move_of_the_host_A": 0.12, "guest_Bader_charge_e": 0.59, "guest_Hirshfeld_moment_muB": 0.0, "segregation_energy_eV": 0.05}}, {"form": "in place of Cu, on the plane", "such_places_per_nm2": 6.39, "r²SCAN": {"site_without_the_guest": {"neighbours": "11 Cu at a mean 2.51 Å", "Voronoi_volume_A3": 11.7}, "guest_to_neighbours_A": {"Cu": [2.48, 2.53, 2.55, 2.55, 2.56, 2.56, 2.56, 2.59, 2.59, 2.61, 2.61]}, "guest_Voronoi_volume_A3": 12.5, "largest_move_of_the_host_A": 0.17, "guest_Bader_charge_e": 0.61, "guest_Hirshfeld_moment_muB": 0.0, "segregation_energy_eV": 0.06}}, {"form": "in place of Cu, 0.9 Å from the plane (the tightest site)", "such_places_per_nm2": 6.39, "r²SCAN": {"site_without_the_guest": {"neighbours": "12 Cu at a mean 2.51 Å", "Voronoi_volume_A3": 11.0}, "guest_to_neighbours_A": {"Cu": [2.51, 2.51, 2.53, 2.53, 2.54, 2.54, 2.55, 2.56, 2.56, 2.56, 2.57, 2.69]}, "guest_Voronoi_volume_A3": 11.8, "largest_move_of_the_host_A": 0.36, "guest_Bader_charge_e": 0.58, "guest_Hirshfeld_moment_muB": 0.0, "segregation_energy_eV": 0.3}}], "lowest_form": {"segregation_energy_eV": {"r²SCAN": -0.21, "PBEsol": -0.22, "RPBE": -0.15}, "agreement": "The methods agree on the sign. In r²SCAN, PBEsol and RPBE the boundary binds the guest. They span 0.07 eV, or 32% of the largest."}, "cohesion": {"method": "The cell is parted at the weakest cut that was found for the clean boundary (others may be as weak) by 13 Å of vacuum, with a dipole correction, and relaxed. The change in the work of separation is the guest's energy on the faces less that in its lowest form at the boundary (Rice and Wang's measure), so a positive one strengthens it and a negative one embrittles it. This is ideal brittle parting, with no plasticity, and it matters only as far as the guest gathers there. r²SCAN relaxed 4 of the potential's forms on the faces.", "lab_check": "This sort passed its lab check, of the sign of a guest's effect on cohesion in metals. Most of those measurements are loose, and the size of the change is unchecked.", "with_the_guest_in_its_lowest_form_on_or_just_under_either_face": {"form": "in place of Cu, 1.9 Å beneath the outermost plane of a face", "r²SCAN": {"site_without_the_guest": {"neighbours": "12 Cu at a mean 2.52 Å", "Voronoi_volume_A3": 11.2}, "guest_to_neighbours_A": {"Cu": [2.48, 2.48, 2.55, 2.56, 2.56, 2.57, 2.57, 2.57, 2.59, 2.59, 2.61, 2.61]}, "guest_Voronoi_volume_A3": 11.9, "largest_move_of_the_host_A": 0.18, "guest_Bader_charge_e": 0.61, "guest_Hirshfeld_moment_muB": 0.0, "change_in_work_function_eV": -0.13, "segregation_energy_eV": -0.08}, "PBEsol": {"guest_Hirshfeld_moment_muB": 0.0}, "RPBE": {"guest_Hirshfeld_moment_muB": 0.0}, "change_in_work_of_separation_eV_per_guest": {"r²SCAN": 0.13, "PBEsol": 0.14, "RPBE": 0.07}, "at_this_coverage": {"r²SCAN": {"J_m2": 0.03, "percent_of_the_clean_work": 1.1}}, "agreement": "The methods agree on the sign. In r²SCAN, PBEsol and RPBE it raises the work of separation of the boundary. They span 0.07 eV, or 50% of the largest."}, "with_the_guest_left_where_that_cut_finds_it": {"form": "in place of Cu, 0.6 Å beneath the outermost plane of a face, though open to the vacuum", "r²SCAN": {"site_without_the_guest": {"neighbours": "9 Cu at a mean 2.51 Å"}, "guest_to_neighbours_A": {"Cu": [2.52, 2.52, 2.53, 2.53, 2.54, 2.54, 2.55, 2.55, 2.55]}, "largest_move_of_the_host_A": 0.13, "guest_Bader_charge_e": 0.52, "guest_Hirshfeld_moment_muB": 0.82, "change_in_work_function_eV": 0.1, "segregation_energy_eV": 0.61}, "PBEsol": {"guest_Hirshfeld_moment_muB": 0.0}, "RPBE": {"guest_Hirshfeld_moment_muB": 0.65}, "change_in_work_of_separation_eV_per_guest": {"r²SCAN": 0.82, "PBEsol": 0.86, "RPBE": 0.86}, "at_this_coverage": {"r²SCAN": {"J_m2": 0.21, "percent_of_the_clean_work": 7.1}}, "agreement": "The methods agree on the sign. In r²SCAN, PBEsol and RPBE it raises the work of this parting, which isn't the easiest. They span 0.04 eV, or 5% of the largest."}}, "structure": {"about": "The lowest form at the boundary, relaxed in r²SCAN, in Å, from the guest outwards. The boundary is normal to z.", "cell": [[5.057, 6.193, 0.0], [-5.057, 6.193, 0.0], [0.0, 0.0, 42.538]], "atoms": "W 0.00 0.00 0.00; Cu 1.30 -2.15 0.45; Cu -1.30 -2.15 0.45; Cu 2.56 0.04 -0.01; Cu -2.56 0.04 -0.01; Cu 1.28 1.78 1.42; Cu -1.29 1.78 1.42; Cu 1.28 2.08 -0.98; Cu -1.28 2.08 -0.98; Cu 1.26 0.02 -2.34; Cu -1.26 0.02 -2.34; Cu 0.00 -2.06 -1.69; Cu 1.26 -0.47 2.38; Cu -1.27 -0.47 2.38; Cu 0.00 -2.58 2.51; Cu 2.52 -2.03 -1.69; Cu -2.53 -2.03 -1.69; Cu 0.00 2.08 -3.15; Cu 0.00 1.32 3.57; Cu 1.26 4.11 0.45; Cu -1.26 4.11 0.45; Cu 0.00 3.61 2.51; Cu 2.52 -2.58 2.52; Cu -2.53 -2.58 2.52; Cu 1.25 -4.14 -0.98; Cu -1.26 -4.14 -0.98; Cu 3.80 0.00 -2.33; Cu -3.80 0.00 -2.33; Cu 0.00 4.15 -1.68; Cu 3.79 -0.49 2.43; Cu -3.80 -0.49 2.43; Cu 2.54 2.07 -3.15; Cu -2.54 2.07 -3.15; Cu -1.26 -2.06 -3.86; Cu 1.26 -2.06 -3.86; Cu 0.00 0.00 -4.56; Cu 2.53 1.33 3.59; Cu -2.54 1.32 3.58; Cu -0.01 -0.85 4.77; Cu 1.25 -4.46 1.43; Cu -1.26 -4.46 1.43; Cu 0.00 -4.14 -3.16; Cu -2.53 0.00 -4.56; Cu 2.53 0.00 -4.56; Cu 2.52 -0.85 4.78; Cu -2.53 -0.85 4.77; Cu 1.26 -2.94 4.55; Cu -1.27 -2.94 4.55; Cu 1.26 3.25 4.54; Cu -1.27 3.25 4.54; Cu 1.27 4.14 -3.85; Cu -1.27 4.14 -3.85; Cu -1.26 2.06 -5.32; Cu 1.26 2.06 -5.32; Cu 1.26 1.09 5.77; Cu -1.27 1.09 5.77; Cu 0.00 -4.87 3.59; Cu 0.00 -6.16 -0.02; Cu 0.00 -2.07 -6.04; Cu -1.26 -4.13 -5.33; Cu 1.26 -4.14 -5.33; Cu -2.53 -2.07 -6.04; Cu 2.53 -2.07 -6.04; Cu -1.26 -0.01 -6.76; Cu 1.27 -0.01 -6.76; Cu 3.79 1.09 5.78; Cu -3.80 1.09 5.78; Cu -0.01 5.34 4.79; Cu 1.26 -0.99 7.11; Cu 0.00 -3.06 6.61; Cu -1.27 -0.99 7.11; Cu 0.00 4.11 -6.03; Cu 0.00 3.14 6.60; Cu 0.00 6.18 -4.56; Cu 2.53 -3.06 6.61; Cu -2.53 -3.06 6.61; Cu -3.79 -0.01 -6.76; Cu 3.80 -0.01 -6.76; Cu 0.00 2.04 -7.52; Cu 0.00 1.04 7.96; Cu 3.79 -0.99 7.11; Cu -3.79 -0.99 7.11; Cu -2.52 2.05 -7.51; Cu 2.53 2.05 -7.51; Cu 2.52 1.04 7.96; Cu -2.53 1.04 7.96; Cu -1.26 -2.09 -8.22; Cu 1.27 -2.09 -8.22; Cu 0.00 -4.15 -7.51; Cu 0.01 -0.03 -8.95; Cu -1.26 4.11 -8.22; Cu 1.27 4.11 -8.22; Cu -2.52 -0.02 -8.95; Cu 2.53 -0.02 -8.95; Cu 1.26 -3.08 8.73; Cu -1.27 -3.08 8.73; Cu 1.26 3.11 8.73; Cu -1.26 3.11 8.73; Cu 0.00 -1.02 9.36; Cu 0.00 -5.16 7.96; Cu -2.53 -1.02 9.36; Cu 2.53 -1.02 9.36; Cu -1.26 2.03 -9.71; Cu 1.27 2.03 -9.71; Cu -1.26 1.03 10.15; Cu 1.26 1.03 10.15; Cu 0.01 -2.10 -10.40; Cu -1.26 -4.16 -9.71; Cu 1.27 -4.16 -9.71; Cu 0.00 5.17 9.36; Cu 0.01 6.17 -8.96; Cu 3.79 1.03 10.15; Cu -3.79 1.03 10.15; Cu -2.52 -2.10 -10.40; Cu 2.54 -2.10 -10.40; Cu 0.01 4.09 -10.40; Cu -1.26 -0.03 -11.14; Cu 1.27 -0.03 -11.14; Cu 0.00 -3.09 10.89; Cu 0.00 3.10 10.89; Cu -2.53 -3.09 10.89; Cu 2.53 -3.09 10.89; Cu -1.26 -1.03 11.58; Cu 1.27 -1.03 11.58; Cu -3.78 -0.03 -11.14; Cu 3.80 -0.03 -11.14; Cu 0.01 2.02 -11.92; Cu -3.79 -1.03 11.58; Cu 3.79 -1.03 11.58; Cu -2.52 2.02 -11.92; Cu 2.54 2.02 -11.92; Cu 0.00 1.03 12.34; Cu 0.01 -4.18 -11.92; Cu -2.53 1.03 12.34; Cu 2.53 1.03 12.34; Cu -1.26 -2.12 -12.56; Cu 1.27 -2.12 -12.56; Cu -1.25 4.08 -12.56; Cu 1.27 4.08 -12.56; Cu 0.01 -0.05 -13.32; Cu 0.00 -5.16 12.33; Cu -1.26 -3.10 13.06; Cu 1.27 -3.10 13.06; Cu -1.26 3.10 13.07; Cu 1.27 3.10 13.07; Cu -2.52 -0.05 -13.32; Cu 2.54 -0.05 -13.32; Cu 0.00 -1.03 13.77; Cu -2.52 -1.03 13.77; Cu 2.53 -1.03 13.77; Cu -1.25 1.98 -14.17; Cu 1.28 1.98 -14.17; Cu -1.26 1.03 14.53; Cu 1.27 1.03 14.53; Cu 0.01 6.15 -13.32; Cu 0.00 5.16 13.77; Cu -1.25 -4.21 -14.17; Cu 1.27 -4.21 -14.17; Cu 0.01 -2.14 -14.68; Cu -3.79 1.03 14.53; Cu 3.80 1.03 14.53; Cu -2.52 -2.14 -14.69; Cu 2.54 -2.14 -14.69; Cu 0.01 4.05 -14.69; Cu 0.01 -3.10 15.24; Cu 0.01 3.09 15.25; Cu -1.25 -0.10 -15.51; Cu 1.28 -0.10 -15.51; Cu -2.52 3.09 15.25; Cu -2.52 -3.10 15.25; Cu -3.78 -0.10 -15.51; Cu 3.81 -0.10 -15.51; Cu -1.26 -1.03 15.96; Cu 1.27 -1.03 15.96; Cu -3.79 -1.03 15.96; Cu 3.80 -1.03 15.96; Cu 0.01 1.86 -16.49; Cu 0.01 1.03 16.74; Cu -2.52 1.86 -16.48; Cu 2.54 1.86 -16.48; Cu -2.52 1.03 16.73; Cu -1.25 -2.25 -16.76; Cu 1.28 -2.25 -16.76; Cu 2.54 1.03 16.73; Cu 0.01 -4.34 -16.49; Cu -1.25 3.94 -16.76; Cu 1.28 3.94 -16.76; Cu 0.01 -5.16 16.73; Cu 0.01 -0.31 -17.69; Cu -1.26 3.09 17.43; Cu 1.27 3.09 17.43; Cu -1.26 -3.11 17.42; Cu 1.27 -3.11 17.42; Cu -2.52 -0.31 -17.69; Cu 2.54 -0.31 -17.69; Cu 0.01 -1.03 18.13; Cu -2.52 -1.03 18.13; Cu 2.54 -1.03 18.13; Cu 0.01 5.88 -17.69; Cu 0.01 5.16 18.13; Cu -1.25 1.51 -18.84; Cu 1.27 1.51 -18.84; Cu 0.01 -2.58 -18.80; Cu -1.25 1.03 18.96; Cu 1.27 1.03 18.96; Cu -2.52 -2.58 -18.80; Cu 0.01 3.61 -18.80; Cu 2.54 -2.58 -18.80; Cu -3.78 1.51 -18.84; Cu 3.80 1.51 -18.84; Cu -3.78 1.03 18.96; Cu 3.80 1.03 18.96; Cu 0.01 3.08 19.59; Cu 0.01 -3.12 19.59; Cu -1.25 -0.72 -19.85; Cu 1.27 -0.72 -19.85; Cu -2.52 3.08 19.59; Cu 2.54 3.08 19.59; Cu -3.78 -0.72 -19.85; Cu 3.80 -0.72 -19.85; Cu -1.25 -1.04 20.29; Cu 1.28 -1.04 20.29; Cu -3.78 -1.04 20.29; Cu 3.80 -1.04 20.29; Cu -1.25 -3.08 -20.83; Cu 1.27 -3.08 -20.83; Cu -1.25 3.12 -20.83; Cu 1.27 3.12 -20.83; Cu 0.01 0.99 21.26; Cu -2.52 0.99 21.26; Cu 2.54 0.99 21.26; Cu 0.01 -5.21 21.26"}, "run_times": ["relaxations with the learned potential PET-MAD, which propose the guest's sites, 3 runs (108 to 232 atoms): 102 to 538 s each on 16 vCPUs (AMD EPYC, Intel Xeon).", "r²SCAN relaxation, 4 runs (108 to 109 atoms): 95 to 440 s each on 8 vCPUs (AMD EPYC).", "r²SCAN single point, with a search for lower electronic states, in the DFT code (108 atoms): 354 s on 16 vCPUs (AMD EPYC).", "r²SCAN single point, with a search for lower electronic states, in the DFT code, 3 runs (108 to 232 atoms): 29 to 165 s each on one H200.", "PBEsol stresses of the perfect crystal, for its lattice, in the DFT code (1 atoms): 4 s on 16 vCPUs (AMD EPYC).", "PBEsol single point, with a search for lower electronic states, in the DFT code, 2 runs (108 atoms): 319 to 546 s each on 8 vCPUs (AMD EPYC, Intel Xeon).", "RPBE stresses of the perfect crystal, for its lattice, in the DFT code (1 atoms): 5 s on 16 vCPUs (AMD EPYC).", "RPBE single point, with a search for lower electronic states, in the DFT code, 2 runs (108 atoms): 466 to 915 s each on 8 vCPUs (AMD EPYC).", "r²SCAN relaxation, 2 runs (232 atoms): 384 to 412 s each on 16 vCPUs (AMD EPYC, Intel Xeon).", "r²SCAN relaxation, 7 runs (232 atoms): 628 to 1,287 s each on 32 vCPUs (AMD EPYC, AMD EPYC 9755, Intel Xeon).", "r²SCAN single point, with a search for lower electronic states, in the DFT code, 10 runs (232 atoms): 73 to 121 s each on one H100.", "PBEsol single point, with a search for lower electronic states, in the DFT code, 4 runs (232 atoms): 52 to 84 s each on one H100.", "PBEsol single point, with a search for lower electronic states, in the DFT code (232 atoms): 39 s on one H200.", "RPBE single point, with a search for lower electronic states, in the DFT code, 3 runs (232 atoms): 62 to 99 s each on one H100.", "RPBE single point, with a search for lower electronic states, in the DFT code, 2 runs (232 atoms): 42 to 58 s each on one H200.", "r²SCAN relaxation (232 atoms): 22 s on one H200.", "r²SCAN relaxation, 5 runs (232 atoms): 23 to 86 s each on one H100."]}